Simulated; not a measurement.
{"title": "Diffusion of He through RhSi, as an interstitial", "series": ["He in silicides, between the sites", "Light impurities in RhSi, between the sites"], "method": "Plane-wave PAW DFT in VASP 6.6.1, in a neutral periodic cell of the ideal crystal, of fixed size, with no spin–orbit coupling. The supercells have no spin, though PBEsol tested the guest's main structures for a moment. The learned potentials PET-MAD-S 1.6 and PET-OMAD-S 1.0 proposed structures and shaped the optimiser's steps, and give none of the values. r²SCAN relaxed them with quicker settings: a coarse 2×2×2 k-mesh, a smearing of 0.2 eV, a cutoff of 400 eV, and softer PAW datasets, some with fewer semicore shells. Those also gave the guest's force constants, by central differences with the host held still. Its final energies are single points at 500 eV, with the recommended or harder datasets, on a 5×5×5 mesh in the coarse mesh's density (Harris's energy), extrapolated from a smearing of 0.1 eV to none. For those each structure was given any symmetry that it had within 0.1 Å, and stretched to those datasets' lattice, which was relaxed at 800 eV. r²SCAN+rVV10, PBEsol and RPBE gave single points at those structures on the coarse mesh, stretched to each one's own lattice (for r²SCAN+rVV10 only to first order, by the pressure), and take r²SCAN's correction for the mesh and its force constants. Each relaxed its own gases and elements.", "search": "Between them the potentials found 21 forms and tried 81 paths. r²SCAN's runs on those that could matter numbered 22 for single points, 4 for relaxations and 8 for searches for saddles. Each new saddle that converged was followed down to its ends. Twenty random cases were searched again, harder and from another seed but with the same potentials. They gave no path that was over 0.02 eV (1%) lower. The guest may push out a host atom that stays near, but the crystal has no other defect. In a real film, grain boundaries are often much faster than the lattice.", "definitions": "A migration barrier is the highest saddle of the lowest path found on which the guest can travel without end in those directions, over its lowest form. Directions are on the conventional cell's three axes. The diffusivity is a lone interstitial's, from harmonic transition-state theory for each hop found, summed over the crystal's network of them. It counts only the guest's own vibrations, and leaves out the host's, tunnelling, recrossing, expansion, melting and changes of phase. The theory fails where a barrier is under a few kT, and an error of 0.1 eV is 0.75 decades at 400 °C. The activation energy and D₀ are those of the tangent to ln D against 1/kT. The permeability is the interstitials' steady flux times a film's thickness, with 1 bar of each named gas on one side and no guest on the other. It assumes a dilute solution, surfaces in equilibrium with the gases, and that no compound of the guest forms, so under a reactive gas it's only a coefficient, to be scaled down to the guest's real activity. A relaxation volume is the defect's swelling of the crystal at a fixed shape: the rise in the cell's pressure times its volume, over the bulk modulus for an even scaling of the perfect crystal. A free crystal's can differ much where the crystal is anisotropic or its atoms shift under pressure, and a small one even in sign. The strain energy is roughly what the even swelling would release, and hasn't been taken off.", "known_errors": "We found no sound measurement for this sort of guest and host, so these values are unchecked. In tests, a still finer mesh moved barriers by up to 0.04 eV (3%) in eight cases, harder datasets at 600 eV by up to 0.01 eV (1%) in six, and a self-consistent density by as much in five. The fine mesh's own correction can be 0.2 eV (about 10%), so the path that the coarse one chose may not be quite the lowest. The cell's size wasn't tested. Relaxation volumes come from the coarse mesh, and were up to 12% off for five interstitials, and probably about 20% for copper's vacancy, though one doubtful test gave 50%. A hop that seemed to lie well under the highest had only one single point, which can miss its top.", "host": {"name": "RhSi", "structure": "MnP type", "space_group": "Pnma (62)", "r²SCAN lattice constants, Å": [5.548, 3.093, 6.38], "r²SCAN bulk modulus, under a uniform stretch with no relaxation, GPa": 228, "supercell": "96 sites, about 11 Å or more from their images", "formation energy, eV per atom": {"r²SCAN": -0.84, "r²SCAN+rVV10": -0.85, "PBEsol": -0.89, "RPBE": -0.8}, "r²SCAN mean Bader charges, e": {"Rh": -0.83, "Si": 0.83}}, "traps": "In r²SCAN, the Rh vacancy binds this guest by 2.23 eV. In r²SCAN, the Si vacancy binds this guest by 2.48 eV. Such traps lower the effective diffusivity, but not the steady permeation by interstitials.", "values": {"migration barrier along [0 1 0], eV": {"static": {"r²SCAN": 0.92, "r²SCAN+rVV10": 0.97, "PBEsol": 1.02, "RPBE": 0.84}, "with zero-point energies": {"r²SCAN": 0.87, "r²SCAN+rVV10": 0.92, "PBEsol": 0.97, "RPBE": 0.78}}, "migration barrier in all three dimensions, eV": {"static": {"r²SCAN": 1.22, "r²SCAN+rVV10": 1.28, "PBEsol": 1.41, "RPBE": 1.18}, "with zero-point energies": {"r²SCAN": 1.16, "r²SCAN+rVV10": 1.23, "PBEsol": 1.36, "RPBE": 1.12}}, "agreement": "r²SCAN, r²SCAN+rVV10, PBEsol and RPBE put the lowest static barrier from 0.84 to 1.02 eV, a spread of 20% of r²SCAN's value.", "diffusivity in the fastest direction": {"direction, in r²SCAN at 400 °C": "along [0 1 0]", "log₁₀ D, with D in m²/s": {"100 °C": {"r²SCAN": -18.1, "r²SCAN+rVV10": -18.8, "PBEsol": -19.5, "RPBE": -17.0}, "400 °C": {"r²SCAN": -12.7, "r²SCAN+rVV10": -13.1, "PBEsol": -13.5, "RPBE": -12.1}, "800 °C": {"r²SCAN": -10.1, "r²SCAN+rVV10": -10.4, "PBEsol": -10.6, "RPBE": -9.8}}, "activation energy at 400 °C, eV": {"r²SCAN": 0.91, "r²SCAN+rVV10": 0.96, "PBEsol": 1.01, "RPBE": 0.82}, "log₁₀ D₀ at 400 °C, with D₀ in m²/s": {"r²SCAN": -5.9, "r²SCAN+rVV10": -5.9, "PBEsol": -5.9, "RPBE": -5.9}}, "diffusivity in the slowest direction": {"direction, in r²SCAN at 400 °C": "along [1 0 0]", "log₁₀ D, with D in m²/s": {"100 °C": {"r²SCAN": -21.6, "r²SCAN+rVV10": -22.5, "PBEsol": -24.4, "RPBE": -21.2}, "400 °C": {"r²SCAN": -14.4, "r²SCAN+rVV10": -14.9, "PBEsol": -15.9, "RPBE": -14.4}, "800 °C": {"r²SCAN": -11.2, "r²SCAN+rVV10": -11.5, "PBEsol": -12.0, "RPBE": -11.2}}, "activation energy at 400 °C, eV": {"r²SCAN": 1.18, "r²SCAN+rVV10": 1.25, "PBEsol": 1.4, "RPBE": 1.15}, "log₁₀ D₀ at 400 °C, with D₀ in m²/s": {"r²SCAN": -5.6, "r²SCAN+rVV10": -5.6, "PBEsol": -5.5, "RPBE": -5.8}}, "log₁₀ of the permeability in the fastest direction, in atoms m⁻¹ s⁻¹": {"under He": {"100 °C": {"r²SCAN": -48.1, "r²SCAN+rVV10": -48.8, "PBEsol": -46.9, "RPBE": -46.6}, "400 °C": {"r²SCAN": -19.5, "r²SCAN+rVV10": -19.9, "PBEsol": -18.8, "RPBE": -18.7}, "800 °C": {"r²SCAN": -6.2, "r²SCAN+rVV10": -6.4, "PBEsol": -5.8, "RPBE": -5.7}}}}, "the lowest form, in r²SCAN": {"form": "The guest lies 1.86 Å from the nearest site, which is one of Si.", "guest's nearest atoms' distances, Å": {"Si": [2.01, 2.01, 2.28, 2.32], "Rh": [2.36, 2.36, 2.43, 2.43, 2.48]}, "guest's Bader charge, e": -0.15, "guest's Bader volume, Å³": 3.6, "quanta of the guest's vibrations, meV": [74, 89, 98], "relaxation volume, Å³": 5.7, "strain energy of the fixed cell, eV": 0.02, "atoms around the guest (x y z from it, Å)": "Si -0.28 1.69 1.05; Si -0.28 -1.69 1.05; Si 0.51 0.00 -2.22; Si -2.31 0.00 0.24; Rh 1.53 1.66 -0.68; Rh 1.53 -1.66 -0.68; Rh -1.28 1.63 -1.27; Rh -1.28 -1.63 -1.27; Rh 1.51 0.00 1.96; Rh -1.26 0.00 2.49; Si 3.22 0.00 0.25"}, "the highest saddle for travel along [0 1 0], in r²SCAN": {"on a hop in which": "the guest moves 1.59 Å and an atom of Si moves 1.53 Å", "form": "The guest lies 1.37 Å from the nearest site, which is one of Si. Site with no atom of its own within 0.7 Å: Si (1.4 Å from the guest). An atom of Si (2.1 Å from the guest) lies off the sites, or shares one.", "guest's nearest atoms' distances, Å": {"Si": [2.15, 2.33, 2.37, 2.47], "Rh": [2.18, 2.24, 2.54, 2.71, 2.71]}, "guest's Bader charge, e": -0.12, "guest's Bader volume, Å³": 4.1, "quanta of the guest's vibrations across the path, meV": [68, 82], "relaxation volume, Å³": 9.9, "strain energy of the fixed cell, eV": 0.05, "atoms around the guest (x y z from it, Å)": "Si -0.03 -1.05 1.87; Rh 1.65 -1.15 -0.83; Rh -1.27 -1.08 -1.50; Si -2.27 0.50 0.18; Si -0.19 2.20 0.87; Si 0.55 0.48 -2.36; Rh 1.56 0.70 1.87; Rh 1.58 2.06 -0.79; Rh -1.20 2.00 -1.38; Rh -1.23 0.77 2.45; Si 3.30 0.51 0.15; Si -2.21 -2.51 0.19"}, "the highest saddle for travel in all three dimensions, in r²SCAN": {"on a hop in which": "the guest moves 2.09 Å and an atom of Si moves 1.42 Å", "form": "The guest lies 1.56 Å from the nearest site, which is one of Si. Site with no atom of its own within 0.7 Å: Si (1.6 Å from the guest). An atom of Si (2.3 Å from the guest) lies off the sites, or shares one.", "guest's nearest atoms' distances, Å": {"Rh": [2.01, 2.27, 2.38, 2.55], "Si": [2.25, 2.31, 2.55]}, "guest's Bader charge, e": -0.1, "guest's Bader volume, Å³": 4.1, "quanta of the guest's vibrations across the path, meV": [59, 89], "relaxation volume, Å³": 10.0, "strain energy of the fixed cell, eV": 0.05, "atoms around the guest (x y z from it, Å)": "Rh 1.33 -1.51 0.11; Si 0.15 1.07 -1.97; Rh -1.59 -1.51 -0.56; Si -0.55 -1.40 1.75; Rh 1.28 2.01 0.00; Si -0.53 1.85 1.67; Rh -1.58 1.91 -0.60; Si -2.54 0.22 0.87; Rh 1.22 0.28 2.56; Si 2.94 0.25 0.90; Si 0.20 -2.85 -1.53; Si 2.23 -1.30 -2.19"}, "path": {"about": "These hops can be repeated without end, with any steps between forms that differ by under 0.35 Å, which are taken to have no barrier and aren't listed. Energies here are r²SCAN's with the quicker settings, which can be 0.1 eV or more off, over form A, which is the lowest. A form with no energy wasn't fully relaxed in DFT, and its shape may be a learned potential's.", "forms": {"A": {"energy, eV": 0.0, "form": "The guest lies 1.86 Å from the nearest site, which is one of Si.", "guest's nearest atoms' distances, Å": {"Si": [2.01, 2.01, 2.28, 2.32], "Rh": [2.36, 2.36, 2.43, 2.43, 2.48]}}, "B": {"energy, eV": 0.56, "form": "The guest is on a site of Si, 0.65 Å from its centre. An atom of Si (2.2 Å from the guest) lies off the sites, or shares one.", "guest's nearest atoms' distances, Å": {"Rh": [2.04, 2.17], "Si": [2.2]}}}, "hops": [{"from": "A", "to": "B", "in which": "the guest moves 1.59 Å and an atom of Si moves 1.53 Å", "top, eV": 0.93}, {"from": "B", "to": "A", "in which": "the guest moves 1.59 Å and an atom of Si moves 1.53 Å", "top, eV": 0.93}]}, "run_times": ["a perfect crystal, relaxed in r²SCAN in VASP, 4 runs (1 to 8 atoms): 74 to 798 s each on 32 vCPUs (AMD EPYC, Intel Xeon).", "a perfect crystal, relaxed in PBEsol in VASP, 3 runs (1 to 8 atoms): 35 to 871 s each on 32 vCPUs (AMD EPYC).", "a perfect crystal, relaxed in RPBE in VASP, 3 runs (1 to 8 atoms): 33 to 581 s each on 32 vCPUs (AMD EPYC, Intel Xeon).", "a perfect crystal, relaxed in r²SCAN+rVV10 in VASP, 3 runs (1 to 8 atoms): 77 to 952 s each on 32 vCPUs (AMD EPYC).", "a reference gas, relaxed in r²SCAN in VASP, with its vibrations (1 atoms): 48 s on 16 vCPUs (AMD EPYC).", "a reference gas, relaxed in PBEsol in VASP, with its vibrations (1 atoms): 33 s on 16 vCPUs (AMD EPYC).", "a reference gas, relaxed in RPBE in VASP, with its vibrations (1 atoms): 43 s on 16 vCPUs (AMD EPYC).", "a reference gas, relaxed in r²SCAN+rVV10 in VASP, with its vibrations (1 atoms): 65 s on 16 vCPUs (AMD EPYC).", "single points in r²SCAN and r²SCAN+rVV10 in VASP, with Bader charges by critic2, and r²SCAN's levels on the fine mesh, 7 runs (96 to 97 atoms): 2,313 to 7,488 s each on 32 vCPUs (AMD EPYC, Intel Xeon).", "a PBEsol single point in VASP, on the coarse mesh, 7 runs (96 to 97 atoms): 434 to 682 s each on 16 vCPUs (AMD EPYC, Intel Xeon).", "a RPBE single point in VASP, on the coarse mesh, 7 runs (96 to 97 atoms): 452 to 878 s each on 16 vCPUs (AMD EPYC, Intel Xeon).", "a search for forms and paths with the learned potential PET-MAD-S 1.6, which only proposes structures (97 atoms): 722 s on 8 vCPUs (AMD EPYC).", "a search for forms and paths with the learned potential PET-OMAD-S 1.0, which only proposes structures (97 atoms): 641 s on 8 vCPUs (AMD EPYC).", "the choice of the next runs, with any further paths from the learned potential PET-MAD-S 1.6, 10 runs: 1 to 34 s each on 4 vCPUs (AMD EPYC, Intel Xeon).", "a r²SCAN single point in VASP, to screen a proposed structure, 22 runs (97 atoms): 285 to 655 s each on 16 vCPUs (AMD EPYC, Intel Xeon).", "a r²SCAN relaxation in VASP, with the guest's force constants, 4 runs (97 atoms): 886 to 1,434 s each on 32 vCPUs (AMD EPYC, Intel Xeon).", "a r²SCAN search for a saddle in VASP, with the guest's force constants and a descent to its ends, 7 runs (97 atoms): 786 to 4,375 s each on 32 vCPUs (AMD EPYC, Intel Xeon).", "a r²SCAN search for a saddle in VASP, from an elastic band, with the guest's force constants and a descent to its ends (97 atoms): 1,166 s on 32 vCPUs (AMD EPYC).", "PBEsol single points in VASP, with and without spin, 2 runs (97 atoms): 1,221 to 1,319 s each on 16 vCPUs (AMD EPYC, Intel Xeon)."]}